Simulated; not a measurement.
{"series": "A film of polar (Pca2₁) Hf₀.₅Zr₀.₅O₂ (001), 8 cation planes thick, at the polar bulk's lattice, between two like electrodes, polarised upwards, with one added H atom in the bottom electrode", "what_changes": "both electrodes", "about": "These values are gathered from the members' own records, and the series may have further members that aren't given here. A pair of members is compared in the methods that have both. The methods disagree on it if two put it in opposite orders, each by more than any stated margin, and it's otherwise too close to tell if one is within that margin. Signs are counted likewise. A percentage is null where the mean size is within the margin. Agreement between methods doesn't show that they're right.", "quantities": [{"quantity": "the energy to make the defect, in eV, against half of H₂", "methods_and_checks": ["Each is a shorted, periodic stack at 0 K, relaxed in r²SCAN+rVV10 in VASP from one domain, with interfaces that the learned potential PET-MAD proposed. The other methods are single points on that structure. The electrodes are strained onto the film, by amounts and in cells that can differ between members. An alloy is one ordered arrangement. A stack with an electrode of pure Fe, Co or Ni has collinear spin, and any other has no spin, even if it's magnetic. A defect can trade electrons with the electrodes, and a charged one is then a sheet of charge, which can cost more than a dilute one would. These energies have no measured values to be checked against. Faces of nearly the same energy can have very different barriers, and the search can miss a lower one. Between HfO₂, Hf₀.₅Zr₀.₅O₂ and ZrO₂ on one electrode, beyond the usual shift between those films, 30% of the barriers differed by over 0.25 eV (14% of their mean), and the worst by 2.5 eV, which can reverse the change on switching. So such a difference may come from the face that was found, and not from the film or electrode."], "members": [{"member": "Mo(110)", "note": "There is one in 79 Å², and the atom is -3.7 Å above the bottom cation plane. Its cell has 79 Å², with an electrode strained by up to 3%.", "r²SCAN+rVV10": 0.06, "PBEsol": -0.13, "LDA": -0.34, "RPBE": 0.32}, {"member": "Ti-ended TiN(111)", "note": "There is one in 79 Å², and the atom is -5.4 Å above the bottom cation plane. Its cell has 79 Å², with an electrode strained by up to 1%.", "r²SCAN+rVV10": 1.97, "PBEsol": 1.83, "LDA": 1.69, "RPBE": 2.1}, {"member": "W(110)", "note": "There is one in 79 Å², and the atom is -3.3 Å above the bottom cation plane. Its cell has 79 Å², with an electrode strained by up to 2%.", "r²SCAN+rVV10": 0.55, "PBEsol": 0.43, "LDA": 0.25, "RPBE": 0.82}], "agreement": {"margin": 0.05, "all methods": {"on_each_member's_sign": {"agree": 2, "disagree": 1}, "on_each_pair's_order": {"agree": 3, "disagree": 0}}, "PBEsol against r²SCAN+rVV10": {"on_each_member's_sign": {"agree": 2, "disagree": 1}, "on_each_pair's_order": {"agree": 3, "disagree": 0}, "mean_difference": -0.15, "mean_absolute_difference_as_percent_of_the_mean_size": 17.4, "mean_absolute_difference_in_changes_between_members_as_percent_of_their_mean_size": 3.7}, "LDA against r²SCAN+rVV10": {"on_each_member's_sign": {"agree": 2, "disagree": 1}, "on_each_pair's_order": {"agree": 3, "disagree": 0}, "mean_difference": -0.327, "mean_absolute_difference_as_percent_of_the_mean_size": 38.0, "mean_absolute_difference_in_changes_between_members_as_percent_of_their_mean_size": 6.3}, "RPBE against r²SCAN+rVV10": {"on_each_member's_sign": {"agree": 3, "disagree": 0}, "on_each_pair's_order": {"agree": 3, "disagree": 0}, "mean_difference": 0.22, "mean_absolute_difference_as_percent_of_the_mean_size": 25.6, "mean_absolute_difference_in_changes_between_members_as_percent_of_their_mean_size": 7.3}}}]}